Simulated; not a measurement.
{"formula": "Fr3LaCl6", "space_group": "P4_2/m", "property": "relaxed structure and formation energy", "method": {"name": "r²SCAN+rVV10", "program": "dft", "known_error": "On compounds with a large volume per atom in our tests, it missed measured formation enthalpies by 0.06 eV per atom and volumes by 1.7% on average."}, "notes": ["A learned potential took the relaxation's first steps, and DFT finished it. No distortion of lower symmetry was looked for, except any that an order of spins or orbitals brings, so the crystal may be unstable against one.", "The values with spin–orbit coupling rest on a further run, with no atom moved. All the others leave it out.", "The hull is built from a list of measured and predicted phases of these elements, in the same method. Most of those were relaxed by a learned potential and then loosely by DFT, which in a few left the potential's cell as it was.", "A label such as Fr1 counts that element's sites, in the structure's order.", "Nearly all the compounds of Fr from which the hull is built are copies of like elements' compounds, so a missing competing phase is likelier than usual.", "Francium has no stable isotope, so this crystal is radioactive.", "The gap of a halide in r²SCAN+rVV10 is typically 25 to 35% too narrow, by our tests."], "caution": "Some of these results are doubtful; see the notes after them.", "values": {"formation_energy_eV_per_atom": -2.528, "energy_above_hull_meV_per_atom": 8, "band_gap_eV": 5.33, "gap_is_direct": false, "least_direct_gap_eV": 5.35, "density_g_per_cm3": 4.67, "volume_Å3_per_atom": 36.31, "magnetic_order": "none", "formation_energy_with_spin_orbit_eV_per_atom": -2.528, "band_gap_with_spin_orbit_eV": 5.25, "least_direct_gap_with_spin_orbit_eV": 5.25, "dimensions_of_bonding": 3, "is_polar": false, "nearest_neighbours_Å": {"La–Cl": 2.77, "Fr–Cl": 3.47}, "neighbours": {"Fr1": "8 Cl (4 at 3.57 and 4 at 3.58 Å) [FrCl₈ cube]", "Fr2": "10 Cl at 3.47 to 3.98 Å", "La": "6 Cl (2 at 2.77 and 4 at 2.79 Å) [LaCl₆ octahedron]", "Cl1": "1 La at 2.77 Å and 4 Fr (1 at 3.47, 1 at 3.52 and 2 at 3.98 Å)", "Cl2": "1 La at 2.79 Å and 5 Fr at 3.57 to 3.90 Å"}, "shortest_distances_of_other_pairs_Å": {"Fr–Fr": 3.96}, "lowest_mixture_of_other_formulas": [{"formula": "Fr2LaCl5", "space_group": "Pnma", "share_of_atoms": 0.8, "formation_energy_eV_per_atom": -2.603, "structure_is_by_analogy": true}, {"formula": "FrCl", "space_group": "Pm-3m", "share_of_atoms": 0.2, "formation_energy_eV_per_atom": -2.266, "structure_is_by_analogy": true}], "energy_above_that_mixture_meV_per_atom": 8}, "structure": {"cell": {"a": 9.58, "c": 7.912}, "sites": [["Fr", "2a", 0, 0, 0], ["Fr", "4j", 0.4115, 0.235, 0], ["La", "2c", 0, 0.5, 0], ["Cl", "4j", 0.2782, 0.5773, 0], ["Cl", "8k", 0.0667, 0.3035, 0.248]], "relaxed_in": "r²SCAN+rVV10", "before_relaxation": {"source": "a guess, made by putting other elements into another crystal's structure, with its cell estimated from like compounds, by learned potentials and a fit to DFT's volumes", "space_group": "P4_2/m", "cell": {"a": 9.745, "c": 7.991}, "sites": [["Fr", "2a", 0, 0, 0], ["Fr", "4j", 0.4157, 0.2347, 0], ["La", "2c", 0, 0.5, 0], ["Cl", "4j", 0.2807, 0.5708, 0], ["Cl", "8k", 0.0598, 0.3009, 0.2495]]}}, "notes_on_the_results": {"notes": ["The formation energy is relative to bcc Fr (a calculated form, as the solid has never been made), double hcp La and Cl₂ molecules.", "Another structure of this formula, one built by analogy with a form of Cs₃LaCl₆, in space group C2/c, lies 4 meV per atom above the crystal, which counts as a tie, and its volume is about 3% larger.", "The relaxed crystal is itself among the listed phases, one built by analogy with a form of Cs₃LaI₆.", "No moments survive from a start with parallel spins.", "The band gap is indirect, from R to M. The least direct gap lies at R."]}, "run_times": {"relaxation_and_ground_state": ["The learned potential PET-MAD, first guess at the structure, which DFT may not use (20 atoms): 11 s on 4 vCPUs (AMD EPYC).", "r²SCAN+rVV10 single point (20 atoms, 3×3×3 k-mesh, spin-polarised): 37 s on 16 vCPUs (Intel Xeon).", "r²SCAN+rVV10 single point (20 atoms, 8 k-points): 51 s on 4 vCPUs (Intel Xeon).", "r²SCAN+rVV10 relaxation, 2 runs (20 atoms): 64 s (54 k-points, 2 steps) and 2.4 min (3×3×3 k-mesh, 7 steps) on 16 vCPUs (Intel Xeon).", "r²SCAN+rVV10 single point with band energies, 2 runs (20 atoms, 3×3×3 k-mesh): 47 s (bands at 40 k-points) and 54 s (bands at 35 k-points) on 16 vCPUs (Intel Xeon).", "r²SCAN+rVV10+SOC single point with band energies (20 atoms, 8 k-points, bands at 11 k-points): 4.2 min on 16 vCPUs (Intel Xeon).", "Together these used 2.7 vCPU-hours."]}}